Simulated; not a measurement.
{"material": "P6/mmm YSi₂(10-10) on F-43m TiCoSb(110)", "family": "metals on semiconductors and insulators", "design": {"substrate": "TiCoSb", "film": "YSi2 P6/mmm", "fit": 1}, "method": "One abrupt interface between two stoichiometric slabs in vacuum, at 0 K, with the film strained to the substrate. Indices are on the axes of each space group's standard setting. Each crystal was relaxed beforehand in r²SCAN+rVV10 in VASP. The learned potential PET-MAD ranked its faces and endings, and with D3 chose the arrangement, and but for magnetic metals and some other magnets set the film's thinning and inner displacements and each slab's far face, which DFT holds as they are. r²SCAN+rVV10 in our DFT code (PAW, 480 eV, dipole correction) relaxed up to 6 Å on each side of the interface, and the same atoms of each slab alone, for up to three pairs of endings. The values are those of the pair with the highest work of separation less the cost of its two cuts, which is the potential's less what the bare slabs gain in DFT. Band edges are those of the unstrained bulk crystals in HSE06, plus any spin–orbit shift from r²SCAN in VASP, lined up by the atoms' potentials in each slab's middle, and followed to the interface along any field there.", "check_against_measurements": {"summary": "The barriers were compared with published measurements on 249 pairs, whatever face was measured and with a pair's two barriers related by its measured gap, and were 0.45 eV off for electrons and 0.53 for holes (root mean square), with the largest misses on wide gaps. Their differences between two substrates under one metal beat predicting none, though for electrons only narrowly without the gaps of over 5 eV, but those between two metals on one substrate didn't: they were 0.44 eV off against 0.38, though 70% of those measured at 0.2 eV or more had the right sign. The works were compared with those of 62 pairs, mostly from liquid drops on ceramics or glass and then raised by 28% (the median by which the solid metals' calculated surface energies exceed their liquids' measured surface tensions), and were 0.76 J/m² too high on average, most of all on nitrides, SiC and diamond, and their differences were worse than predicting none (1.04 against 0.54 J/m²). The dipole is unchecked. Where two metals' barriers were calculated to differ by 0.65 eV or more, the measured difference was typically a third of that, so a ranking of metals is the calculation's, and may not hold in real contacts. The 25 electron barriers that were calculated at 0.6 eV or less, with 1.5 eV or more for holes, were 0.5 eV too low on average. About a fifth of the library was added after this comparison: most of its magnets, ordered alloys and semimetals, every crystal of over 24 atoms, and those with Pr, Nd or a noble gas. Eleven electron barriers with those metals, seven of them Cr's, were then 0.77 eV off, or 0.43 without Cr on BN, which was 2.2 eV too low. Three more were stopped unfinished.", "properties": {"electron barrier": {"bar": "missed, with an error in a change of substrate of 0.63 eV, against a bar of 0.40 and 1.31 for predicting no change", "least_change_taken_as_resolved": "0.65 eV"}, "hole barrier": {"bar": "missed, with an error in a change of substrate of 0.80 eV, against a bar of 0.40 and 1.71 for predicting no change", "least_change_taken_as_resolved": "0.8 eV"}}, "failed": {"a barrier's change between two metals on one substrate": "an error of 0.44 eV, against a bar of 0.40 and 0.38 for predicting no change", "work of separation": "an error in a change of 1.04 J/m², against a bar of 0.45 and 0.54 for predicting no change"}}, "known_limit": "Against measurements of liquid metals on crystals with a gap, this method's works of separation did worse than predicting no change. They are those of ideal, clean faces, and can be many times the measured ones, above all on diamond, SiC and nitrides. Our DFT code often warns that a k-mesh, which is shifted off Γ, lacks the crystal's symmetry. For 107 bulk crystals with that warning, the HSE06 gaps were within 0.1 eV of VASP's. Its effect on the slabs is untested.", "warnings": ["Nothing tests how far the two crystals would react in time, or whether this interface could be grown. Other faces, endings or oxygen contents can give very different values."], "caution": "Some of these results are doubtful; see the notes after them.", "substrate": {"formula": "TiCoSb", "space_group": "F-43m", "lattice_lengths_A": [5.84, 5.84, 5.84], "face": "(110)", "cells_in_the_ending": 1, "outer_planes_before_relaxing": "TiCoSb, TiCoSb at 2.1 Å", "on_the_relaxed_bare_face": "each element's outermost atom lies at a depth of 0.0 Å for Sb, 0.4 Å for Ti and 0.4 Å for Co", "hse06_gap_eV": 1.4, "r2scan_rvv10_gap_without_spin_orbit_coupling_eV": 1.21, "spin_orbit_coupling_included": true, "bare_ionisation_energy_eV": 4.84, "bare_electron_affinity_eV": 3.44}, "film": {"formula": "YSi2", "space_group": "P6/mmm", "lattice_lengths_A": [4.067, 4.067, 3.975], "face": "(10-10)", "cells_in_the_ending": 1, "outer_planes_before_relaxing": "Si, Y at 1.2 Å, Si at 2.3 Å", "on_the_relaxed_bare_face": "each element's outermost atom lies at a depth of 0.0 Å for Si and 1.1 Å for Y", "note": "The lattice lengths are the unstrained crystal's, and the bare levels the strained film's.", "bare_work_function_eV": 4.58}, "fit": "3 cells of YSi₂(10-10) on 2 of TiCoSb(110), with [1-210] along [1-10], in 48.2 Å² and 102 atoms; the film is strained by +1.5% and −2.1% in the plane and −0.1% along its normal", "values": {"electron_barrier_eV": 0.68, "hole_barrier_eV": 0.72, "work_of_separation_J_per_m2": 2.57, "shortest_distance_across_A": 2.21, "interface_dipole_eV": 0.47}, "standard_errors": {}, "definitions": {"electron_barrier_eV": "The substrate's conduction edge less the Fermi level.", "hole_barrier_eV": "The Fermi level less the substrate's valence edge.", "work_of_separation_J_per_m2": "The energy to part the interface into two relaxed slabs, with the film still strained.", "shortest_distance_across_A": "The shortest distance between an atom of the substrate and one of the film.", "interface_dipole_eV": "How far joining raises the film's levels against the substrate's, from where a common vacuum level puts them."}, "search": ["the learned potential PET-MAD, with D3's dispersion, relaxed 32 placings, and has a work of separation of 2.74 J/m² for this one", "TiCoSb ends, before relaxing and in one cell of its face, in TiCoSb, TiCoSb at 2.1 Å", "YSi₂ ends, before relaxing and in one cell of its face, in Si, Y at 1.2 Å, Si at 2.3 Å"], "other_endings": [], "bonding": "shortest distance across 2.21 Å (Si–Co, the film's atom first); contacts within 1.17 times their covalent radii and 0.7 Å of both atoms' shortest: Si–Co 6.2 per nm² at 2.21–2.43 Å, Si–Ti 8.3 per nm² at 2.54–2.69 Å, Y–Sb 4.1 per nm² at 3.13–3.28 Å", "structure": {"cell_A": [[4.129, 0.0, 0.0], [0.0, 11.679, 0.0], [0.0, 0.0, 50.4]], "symbols": "Ti Co Sb Ti Co Sb Ti Co Sb Ti Co Sb Ti Co Sb Ti Co Sb Ti Co Sb Ti Co Sb Ti Co Sb Ti Co Sb Ti Co Sb Ti Co Sb Ti Co Sb Ti Co Sb Ti Co Sb Ti Co Sb Ti Co Sb Ti Co Sb Ti Co Sb Ti Co Sb Ti Co Sb Ti Co Sb Si Y Si Si Y Si Si Y Si Si Y Si Si Y Si Si Y Si Si Y Si Si Y Si Si Y Si Si Y Si Si Y Si Si Y Si", "substrate_atoms": 66, "positions_from_the_learned_potential_A": [[4.13, 11.59, 7.78], [2.06, 4.3, 7.81], [4.13, 2.81, 7.46], [2.07, 2.92, 9.62], [4.13, 1.41, 9.69], [2.06, 11.68, 9.74], [0.0, 11.67, 11.77], [2.06, 4.37, 11.78], [4.13, 2.91, 11.73], [2.06, 2.92, 13.8], [0.0, 1.46, 13.8], [2.06, 0.0, 13.8], [0.0, 0.0, 15.87], [2.06, 4.38, 15.87], [0.0, 2.92, 15.87], [2.06, 2.92, 17.93], [0.0, 1.46, 17.93], [2.06, 0.0, 17.93], [0.0, 0.0, 20.0], [2.06, 4.38, 20.0], [0.0, 2.92, 20.0], [2.06, 2.92, 22.06], [0.0, 1.46, 22.06], [2.06, 0.0, 22.06], [0.0, 11.67, 24.13], [2.06, 4.37, 24.08], [4.12, 2.92, 24.11], [2.05, 2.89, 26.12], [4.13, 1.42, 26.14], [2.07, 11.66, 26.21], [0.02, 0.04, 28.31], [2.01, 4.36, 28.08], [4.1, 2.87, 28.2], [4.13, 5.75, 7.78], [2.06, 10.14, 7.81], [4.13, 8.65, 7.46], [2.07, 8.76, 9.62], [4.13, 7.25, 9.69], [2.06, 5.84, 9.74], [0.0, 5.83, 11.77], [2.06, 10.21, 11.78], [4.13, 8.75, 11.73], [2.06, 8.76, 13.8], [0.0, 7.3, 13.8], [2.06, 5.84, 13.8], [0.0, 5.84, 15.87], [2.06, 10.22, 15.87], [0.0, 8.76, 15.87], [2.06, 8.76, 17.93], [0.0, 7.3, 17.93], [2.06, 5.84, 17.93], [0.0, 5.84, 20.0], [2.06, 10.22, 20.0], [0.0, 8.76, 20.0], [2.06, 8.76, 22.06], [0.0, 7.3, 22.06], [2.06, 5.84, 22.06], [0.0, 5.84, 24.09], [2.07, 10.21, 24.13], [0.0, 8.77, 24.12], [2.07, 8.77, 26.2], [4.13, 7.31, 26.17], [2.06, 5.85, 26.1], [0.0, 5.86, 28.16], [2.07, 10.3, 28.33], [0.01, 8.76, 28.28], [0.02, 0.0, 42.94], [2.09, 9.74, 41.86], [0.03, 0.01, 40.66], [2.09, 0.0, 39.47], [0.03, 9.74, 38.27], [2.09, 0.0, 37.15], [0.03, 0.01, 35.99], [2.1, 9.75, 34.85], [0.04, 11.65, 33.6], [2.11, 11.66, 32.4], [0.04, 9.78, 31.22], [2.1, 0.13, 30.02], [0.02, 3.89, 42.94], [2.09, 1.95, 41.86], [0.03, 3.9, 40.66], [2.09, 3.9, 39.47], [0.03, 1.95, 38.27], [2.09, 3.89, 37.15], [0.03, 3.9, 35.99], [2.09, 1.91, 34.84], [0.02, 3.82, 33.7], [2.08, 3.8, 32.56], [0.06, 1.93, 31.3], [2.27, 3.93, 30.26], [0.02, 7.79, 42.94], [2.09, 5.84, 41.86], [0.03, 7.79, 40.66], [2.09, 7.79, 39.47], [0.03, 5.84, 38.27], [2.09, 7.79, 37.15], [0.03, 7.79, 35.99], [2.1, 5.88, 34.82], [0.04, 7.89, 33.63], [2.11, 7.85, 32.34], [0.05, 5.81, 31.62], [2.09, 6.21, 29.65]], "relaxed_positions_A": [[4.13, 11.59, 7.78], [2.06, 4.3, 7.81], [4.13, 2.81, 7.46], [2.07, 2.92, 9.62], [4.13, 1.41, 9.69], [2.06, 11.68, 9.74], [0.0, 11.67, 11.77], [2.06, 4.37, 11.78], [4.13, 2.91, 11.73], [2.06, 2.92, 13.8], [0.0, 1.46, 13.8], [2.06, 0.0, 13.8], [0.0, 0.0, 15.87], [2.06, 4.38, 15.87], [0.0, 2.92, 15.87], [2.06, 2.92, 17.93], [0.0, 1.46, 17.93], [2.06, 0.0, 17.93], [0.0, 0.0, 20.0], [2.06, 4.38, 20.0], [0.0, 2.92, 20.0], [2.06, 2.92, 22.06], [0.0, 1.46, 22.06], [2.06, 0.0, 22.06], [0.0, 11.67, 24.14], [2.06, 4.38, 24.11], [4.13, 2.92, 24.12], [2.06, 2.9, 26.15], [4.13, 1.42, 26.16], [2.07, 11.67, 26.22], [0.01, 0.03, 28.35], [2.05, 4.37, 28.13], [4.13, 2.87, 28.22], [4.13, 5.75, 7.78], [2.06, 10.14, 7.81], [4.13, 8.65, 7.46], [2.07, 8.76, 9.62], [4.13, 7.25, 9.69], [2.06, 5.84, 9.74], [0.0, 5.83, 11.77], [2.06, 10.21, 11.78], [4.13, 8.75, 11.73], [2.06, 8.76, 13.8], [0.0, 7.3, 13.8], [2.06, 5.84, 13.8], [0.0, 5.84, 15.87], [2.06, 10.22, 15.87], [0.0, 8.76, 15.87], [2.06, 8.76, 17.93], [0.0, 7.3, 17.93], [2.06, 5.84, 17.93], [0.0, 5.84, 20.0], [2.06, 10.22, 20.0], [0.0, 8.76, 20.0], [2.06, 8.76, 22.06], [0.0, 7.3, 22.06], [2.06, 5.84, 22.06], [0.0, 5.85, 24.11], [2.07, 10.22, 24.15], [0.0, 8.77, 24.13], [2.07, 8.78, 26.23], [4.13, 7.32, 26.19], [2.07, 5.86, 26.14], [0.01, 5.85, 28.24], [2.07, 10.32, 28.36], [0.0, 8.76, 28.3], [0.01, -0.02, 42.89], [2.08, 9.72, 41.81], [0.02, -0.01, 40.6], [2.08, -0.02, 39.42], [0.02, 9.72, 38.22], [2.08, -0.02, 37.1], [0.02, -0.01, 35.94], [2.08, 9.74, 34.84], [0.03, 11.64, 33.59], [2.1, 11.62, 32.46], [0.03, 9.81, 31.24], [2.09, 0.12, 30.07], [0.01, 3.87, 42.89], [2.08, 1.93, 41.81], [0.02, 3.88, 40.6], [2.08, 3.88, 39.42], [0.02, 1.93, 38.22], [2.08, 3.87, 37.1], [0.02, 3.88, 35.94], [2.08, 1.89, 34.81], [0.01, 3.79, 33.67], [2.07, 3.82, 32.57], [0.04, 1.9, 31.35], [2.2, 3.95, 30.3], [0.01, 7.77, 42.89], [2.08, 5.82, 41.81], [0.02, 7.77, 40.6], [2.08, 7.77, 39.42], [0.02, 5.82, 38.22], [2.08, 7.77, 37.1], [0.02, 7.77, 35.94], [2.09, 5.87, 34.82], [0.03, 7.88, 33.62], [2.1, 7.83, 32.29], [0.04, 5.77, 31.65], [2.09, 6.24, 29.69]], "largest_force_eV_per_A": 0.052}, "notes_on_the_results": {"warnings": ["Alone, the slab of TiCoSb has states deep in its gap, as a face that isn't fully reconstructed does. Its bare levels, the dipole and the work may therefore be far from a real surface's, and so may the line-up where the crystals hardly bond.", "The joined cell has rearranged, moving an atom of Si in YSi₂ by 1.6 Å, and another search could end elsewhere."]}, "run_times": ["structure search with the learned potential PET-MAD and D3 (102 atoms): 143 s on 16 vCPUs (AMD EPYC).", "r²SCAN+rVV10 potentials and edges of a bulk crystal in our DFT code (3 atoms): 10 s on 16 vCPUs (Intel Xeon).", "HSE06 band edges of a bulk crystal in our DFT code (3 atoms): 9 s on 16 vCPUs (AMD EPYC).", "r²SCAN+rVV10 relaxation of a slab in our DFT code, 3 runs (36 to 102 atoms): 42 to 288 s each on 16 vCPUs (AMD EPYC, Intel Xeon).", "r²SCAN+rVV10 single point of a slab in our DFT code, 3 runs (36 to 102 atoms): 121 to 355 s each on 16 vCPUs (AMD EPYC, Intel Xeon)."]}